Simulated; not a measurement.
{"formula": "LaScP", "space_group": "I4/mmm", "property": "magnetic ground state among collinear orders", "method": {"name": "r²SCAN", "program": "dft", "known_error": "On metals with no moment on V to Ni or in an f shell in our tests, it told rightly whether a magnet has a net moment or is an antiferromagnet in 4 of 7, gave moments to 7 of 18 that have no magnetic order, and made weak magnets' moments several times too large. Its competing phases and elements may have used any of our builds. Put on one zero, their energies agreed within 0.13 meV per atom in nine of ten, but about one magnetic run in fifty ended in another state."}, "notes": ["The moments are spins alone, and a site's is that within a sphere whose radius is about 0.4 of its atom's shortest bond."], "caution": "Some of these results are doubtful; see the notes after them.", "values": {"magnetic_order": "antiferromagnetic", "kind_of_order_is_decided_in_this_method": false, "net_moment_μB_per_formula_unit": 0.0, "site_moments_μB": {"La": [0.25, -0.25, 0.0], "Sc": [0.37, -0.37], "P": [0.03, -0.03, 0.0]}, "list_of_orders": [{"order": "parallel spins (0.1 μB on La)", "energy_meV_per_magnetic_atom": 0}, {"order": "another order (0.1 μB on La)", "energy_meV_per_magnetic_atom": 1.5}, {"order": "the ground state's order (spins opposed in 1/4 of the Sc–Sc pairs at 3.00 Å and half of the other Sc–Sc pairs at 4.24 Å)", "energy_meV_per_magnetic_atom": 4.1}]}, "structure": {"cell": {"a": 4.212, "c": 16.071}, "sites": [["La", "4e", 0, 0, 0.1765], ["Sc", "4c", 0, 0.5, 0], ["P", "4e", 0, 0, 0.3845]], "relaxed_in": "r²SCAN", "starting_structure": "a guess, made by putting other elements into another crystal's structure, and relaxing or resizing it with learned potentials"}, "ground_state": {"method": "r²SCAN", "program": "dft", "energy_above_hull_meV_per_atom": 39}, "notes_on_the_results": {"notes": ["By their coarse meshes of k-points, the list's energies can be several meV off.", "The magnetic order is undecided, since the lowest states are too close to rank with confidence. One of them has a net moment of 0.4 μB per formula unit, and the values are for another. Spins are opposed in 1/4 of the Sc–Sc pairs at 2.98 Å and in none of the La–Sc pairs at 3.53 Å. The spins form (110) layers 1.5 to 3.0 Å apart, three up and three down. DFT often gives a metal weak moments that the real one lacks, so this one's may not be real.", "This is the lowest state found from nine collinear starts. The list's distances and energies, per magnetic atom, are from rougher runs with fewer k-points, on the structure relaxed from parallel spins. With the two compared states relaxed and with the full k-points, this state lies 1.7 meV per magnetic atom below parallel spins. The list leaves out further states, from +4.3 up. The atoms that count as magnetic here are half of the La and all of the Sc.", "In its magnetic order, a distortion strains the crystal by up to 0.4% and shifts atoms by up to 0.02 Å, which is averaged out in the structure that is given."]}}